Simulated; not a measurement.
{"film": "amorphous InGaZnO₄ of low density (4.75 g/cm³)", "defect": "one added O", "series": "Added O atoms in amorphous InGaZnO₄ of low density (4.75 g/cm³), from site to site", "method": "Plane-wave PAW DFT in our DFT code, at the one k-point (¼, ¼, ¼) and at the film's own fixed lattice. r²SCAN found the structures, with the middle of a smooth cutoff at 330 eV in the searches and then at 540 eV. HSE06, DD-PBE0 and HISS are single points at those structures, at 510 eV. DD-PBE0 has 1/ε∞ = 0.337 of exact exchange, by the film's calculated ε∞, and HISS is a double range-separated hybrid. An even number of electrons was relaxed without spin, and then tested for a lower magnetic state in r²SCAN, but in the hybrids only at a peroxide's saddles with a narrow gap. \"HSE06, relaxed\" is no single point, but has each structure converged again in HSE06. At each charge DFT relaxed starting structures about the site. Where a first round of those gave a form of the wanted sort, with an even number of electrons, a learned potential proposed more. The lowest form of that sort was taken, which needn't be the lowest in the cell. Where hops were searched, it then settled, step by step, into any lower minimum that it reaches with its charge kept, either over less than 0.2 eV or, if that minimum is no hop away, by a way no higher than its lowest hop. The film wasn't annealed about it. At −2 the added O is an oxide ion like the rest, and is taken to be the one that is left over when all O are matched to the perfect film's sites by the least movement. At 0 two O are bonded, as a peroxide. The first starts lay within about 3.5 Å of the chosen O, and were followed wherever they relaxed to. The charge −1, which has one hole within 4.2 Å of the added O, was searched from their forms. A single hole counts as trapped if two atoms have at least 0.45 of its spin in r²SCAN, by Hirshfeld's moments. r²SCAN tends to spread a hole, and to distort the film too little about it. It may find none where a hybrid would, and the hybrids' single points may bind one too weakly. That, or a missed form, would make the correlation energy U too low. So a hole was also relaxed in HSE06 directly, with the metals pushed back from one O near the defect, and the spin set there. It began from r²SCAN's lowest minimum, or from the form with no hole, and r²SCAN's starts may include its result. In \"HSE06, relaxed\", levels and comparisons between sites take the lower of the two forms, unless that hole went over 4.2 Å away. Where it's over 0.1 eV the lower, those comparisons leave out the other methods' values that involve this charge, as a film's means always do. They leave out those values in every method where HSE06's hole didn't stay at the defect, and r²SCAN's lies over 0.2 eV above one that spread or went elsewhere. A hop moves the defect by over 1.5 Å, or changes which anions are bonded to each other. It keeps its charge all the way, and in r²SCAN has a barrier back of at least 0.15 eV. Ways on which the charge leaves for a band weren't aimed at, and don't count. An oxide ion often moves by pushing on the next, so any O within 3 Å of it may make that move. But where the spare's own place moves no more than 1.5 Å, it's called a rearrangement, and isn't ranked among the ion's hops. A peroxide's paths were searched without spin, so a lower one on which its two holes part would be missed. A hop's barrier is r²SCAN's highest saddle over the start, with no zero-point energy or correction for images. Where it has several, those within 0.1 eV of that one were tested too, and some lower ones, as where its prefactor is large. So was every saddle at which a peroxide's bond is over 1.6 Å long, or shared with a third O, as the hybrids raise those. Its rate adds the waiting time over any of them that lengthens the wait by a quarter or more in some method. An untested one may still be the slowest. A rate is along that one way, and counts no time in any minimum but the start. A hop's end may fall further. A single hop may be undone, so these aren't the activation energies of diffusion. Climbing-image nudged elastic bands (NEBs) ran towards the likeliest neighbouring minima. A saddle was sought at each hump, and any that converged was relaxed down both sides, until saddles, or NEBs with no hump, joined the two ends, or a few rounds had run. The lowest hops found are given, with each sort of end in turn. Rates are from harmonic transition-state theory with quantum modes and no thermal expansion, times Skodje and Truhlar's tunnelling factor for a parabolic barrier. A prefactor is one saddle's rate divided by exp(−barrier/kT), so it includes the zero-point energy, which the barrier leaves out. Every method's rate has r²SCAN's prefactor, in which any other mode within 15 cm⁻¹ of zero counts as 15. The modes are the whole cell's, at the lower cutoff. Structures and charges are r²SCAN's. A way that was still unjoined after a few rounds of NEBs was dropped, unless those put it under every joined hop, in which case more were run. In, Ga and Zn count as bonded to O, F or N within 2.65, 2.35 and 2.5 Å, and to Cl within 0.35 more. Two anions are bonded within 2.1 Å, or 2.3 with Cl. A metal's count of O leaves out an added O₂. Its bond to O is broken or made if it passes that length by 0.15 Å on both sides.", "film's_making": "The film is modelled by 8 cubic, periodic and stoichiometric cells of 168 atoms, with no surface and no hydrogen of their own. A learned potential cooled each from a melt, at 10 K/ps from 1,900 to 700 K, in a swollen box that it then released, which left it less dense, with wider voids. r²SCAN relaxed the cells to zero pressure, though a cube keeps a shear stress of about 1 GPa, and aged them: it put a vacancy (neutral, and +2) or a proton at each O, or a hydride beside each metal atom, relaxed, undid that and relaxed again, and kept any form that was over 0.04 eV lower with no O–O or metal–metal bond. A wider search can still find lower ones. A sputtered or ALD film isn't made so, and its structure may differ.", "known_errors": "At 14 sites of seven such defects in two compositions, r²SCAN's search was repeated with about twice the starts and paths. Two, of F and Cl in an O's place, found lower starts and hadn't ended. Of the others' 14 lowest barriers, eight stayed within 0.05 eV, and six fell, by 3 to 23%, so a lower hop is often missed. Converged again in cells four times as large, in r²SCAN at the lower cutoff, 13 barriers moved by 0.06 eV (root mean square; 4% of their mean), and one of them by about 20%. Another, which moves 26 atoms, didn't converge there. At the same structures, 94 r²SCAN barriers, none of them O₂'s, differed in VASP by 0.05 eV (root mean square; 4% of their mean), and the oxide ion's by 9%. Against the RPA at the same structures, 131 barriers of F, Cl, N₂ and the oxide ion differed by 8% in r²SCAN, 4% in HSE06, 5% in DD-PBE0 and 14% in HISS (root mean squares, over their mean of 1.3 eV). But 31 of a peroxide were on average 5% under the RPA's in r²SCAN, and 28% over it in HSE06, 33% in DD-PBE0 and 55% in HISS. These defects' prefactors weren't tested, and nor was the harmonic approximation.", "lab_check": "We know of no measured barrier or rate that is surely this defect's, so these values are unchecked.", "cell": {"atoms": "In24 Ga24 Zn24 O96", "side_Å": 13.74, "film's_density_g/cm³": 4.75}, "site": "cell 7, site 148, an O that was chosen at random, apart from its cell's others", "charges": [{"charge": "−2", "start": {"it_is": "an oxide ion", "its_anions": [{"atom": "O", "its_metals_(and_how_many_O_each_has)": "Ga at 1.87 Å (5 O), Zn at 1.91 Å (3 O), In at 2.12 Å (5 O)", "Bader_charge_e": -1.3}]}, "other_charges'_lowest_forms,_with_electrons_at_the_conduction_edge": {"0": {"away_Å": 3.1, "over_this_start,_with_that_move_but_no_barrier_eV": {"r²SCAN": 2.77, "HSE06": 3.22, "DD-PBE0": 4.49, "HISS": 4.11, "HSE06, relaxed": 3.27}}, "−1": {"away_Å": 0.1, "over_this_start,_with_that_move_but_no_barrier_eV": {"HSE06, relaxed": 1.82}}}, "search": "22 relaxations at neighbouring places, 14 NEBs and 16 saddles, some of which may be the same", "hops": [{"hop": "the spare oxide ion moves on", "the_spare's_place_moves,_whichever_O_takes_it,_by_Å": 5.27, "saddles_on_the_way": 1, "film's_change": {"furthest_move": "O by 2.49 Å", "move_over_0.5_Å": "4 O, 1 In, 1 Ga and 1 Zn", "bonds_broken": "2 In–O and 1 Ga–O", "bonds_made": "3 In–O and 1 Zn–O"}, "saddle": {"its_unstable_mode_moves_most": "O", "moving_O's_metals": "Ga at 1.79 Å (4 O), Zn at 1.88 Å (4 O)", "atoms_within_3.5_Å_of_the_moving_O_xyz": "O 0.00 0.00 0.00; Ga 0.38 -1.58 0.75; Zn 0.61 0.43 -1.73; O 0.85 -0.97 2.45; O 1.11 2.28 -1.61; In 0.99 1.13 2.64; O 1.23 -2.81 -0.34; O -1.01 -2.63 1.46; O -0.24 -0.40 -3.23; O 0.59 2.87 1.65; Zn 0.35 3.34 -0.29", "imaginary_wavenumber_cm⁻¹": 78}, "end": {"it_is": "an oxide ion", "its_anions": [{"atom": "O", "its_metals_(and_how_many_O_each_has)": "Ga at 1.84 Å (4 O), Zn at 1.98 Å (4 O), In at 2.13 Å (5 O)", "Bader_charge_e": -1.3}]}, "end_over_the_start_eV": {"r²SCAN": 0.01, "HSE06": 0.11, "DD-PBE0": 0.14, "HISS": 0.18, "HSE06, relaxed": 0.11}, "barrier_eV": {"r²SCAN": 0.78, "HSE06": 0.9, "DD-PBE0": 0.96, "HISS": 1.04, "HSE06, relaxed": 0.9}, "barrier's_range_across_methods": {"eV": 0.25, "percent_of_their_mean": 28}, "zero-point_change_eV": -0.03, "rates": {"100 °C": {"prefactor_THz": 13.0, "log10_of_the_rate_per_second": {"r²SCAN": 2.5, "HSE06": 1.0, "DD-PBE0": 0.1, "HISS": -0.9, "HSE06, relaxed": 1.0}, "range_in_decades": 3.4}, "250 °C": {"prefactor_THz": 12.0, "log10_of_the_rate_per_second": {"r²SCAN": 5.5, "HSE06": 4.4, "DD-PBE0": 3.8, "HISS": 3.1, "HSE06, relaxed": 4.4}, "range_in_decades": 2.4}, "400 °C": {"prefactor_THz": 11.0, "log10_of_the_rate_per_second": {"r²SCAN": 7.2, "HSE06": 6.3, "DD-PBE0": 5.9, "HISS": 5.3, "HSE06, relaxed": 6.3}, "range_in_decades": 1.9}}}, {"hop": "the spare oxide ion moves on", "the_spare's_place_moves,_whichever_O_takes_it,_by_Å": 4.25, "saddles_on_the_way": 2, "film's_change": {"furthest_move": "O by 2.66 Å", "move_over_0.5_Å": "5 O, 1 Ga, 3 Zn and 1 In", "bonds_broken": "3 In–O, 1 Ga–O and 2 Zn–O", "bonds_made": "4 In–O, 1 Ga–O and 2 Zn–O"}, "saddle": {"its_unstable_mode_moves_most": "O", "moving_O's_metals": "Ga at 1.81 Å (4 O), In at 2.08 Å (5 O)", "atoms_within_3.5_Å_of_the_moving_O_xyz": "O 0.00 0.00 0.00; Ga -0.16 -1.79 -0.23; In 0.01 1.83 1.01; O 2.09 1.69 0.55; Ga 2.53 0.71 -0.90; O -2.07 -1.89 -0.07; In -2.23 -0.58 1.62; O -1.95 1.50 1.83; O 0.04 -2.83 1.29; O 0.15 -2.45 -1.93; O 2.84 -1.05 -1.28", "imaginary_wavenumber_cm⁻¹": 146}, "end": {"it_is": "an oxide ion", "its_anions": [{"atom": "O", "its_metals_(and_how_many_O_each_has)": "Ga at 1.83 Å (4 O), Zn at 1.92 Å (4 O), In at 2.61 Å (6 O)", "Bader_charge_e": -1.29}]}, "end_over_the_start_eV": {"r²SCAN": 0.91, "HSE06": 0.95, "DD-PBE0": 1.06, "HISS": 1.14, "HSE06, relaxed": 0.93}, "barrier_eV": {"r²SCAN": 1.14, "HSE06": 1.19, "DD-PBE0": 1.33, "HISS": 1.43, "HSE06, relaxed": 1.19}, "barrier's_range_across_methods": {"eV": 0.28, "percent_of_their_mean": 23}, "zero-point_change_eV": -0.07, "rates": {"100 °C": {"prefactor_THz": 96.0, "log10_of_the_rate_per_second": {"r²SCAN": -1.4, "HSE06": -2.1, "DD-PBE0": -4.0, "HISS": -5.3, "HSE06, relaxed": -2.2}, "range_in_decades": 3.8}, "250 °C": {"prefactor_THz": 74.0, "log10_of_the_rate_per_second": {"r²SCAN": 2.9, "HSE06": 2.4, "DD-PBE0": 1.1, "HISS": 0.1, "HSE06, relaxed": 2.4}, "range_in_decades": 2.7}, "400 °C": {"prefactor_THz": 66.0, "log10_of_the_rate_per_second": {"r²SCAN": 5.3, "HSE06": 4.9, "DD-PBE0": 3.9, "HISS": 3.1, "HSE06, relaxed": 4.9}, "range_in_decades": 2.1}}}], "barriers_of_the_other_hops_that_were_found,_in_r²SCAN_at_the_lower_cutoff_eV": [1.96, 2.2, 2.46]}, {"charge": "0", "start": {"it_is": "a peroxide ion", "bonds": ["O–O at 1.509 Å"], "its_anions": [{"atom": "O", "its_metals_(and_how_many_O_each_has)": "Ga at 1.84 Å (4 O), In at 2.29 Å (6 O), In at 2.54 Å (6 O)", "Bader_charge_e": -0.8}, {"atom": "O", "its_metals_(and_how_many_O_each_has)": "In at 2.08 Å (6 O)", "Bader_charge_e": -0.62}]}, "other_charges'_lowest_forms,_with_electrons_at_the_conduction_edge": {"−1": {"away_Å": 3.0, "over_this_start,_with_that_move_but_no_barrier_eV": {"HSE06, relaxed": -1.46}}, "−2": {"away_Å": 3.1, "over_this_start,_with_that_move_but_no_barrier_eV": {"r²SCAN": -2.77, "HSE06": -3.22, "DD-PBE0": -4.49, "HISS": -4.11, "HSE06, relaxed": -3.27}}}, "search": "36 relaxations at neighbouring places, 13 NEBs and 14 saddles, some of which may be the same", "hops": [{"hop": "the O–O bond passes to another pair of O", "saddles_on_the_way": 2, "film's_change": {"furthest_move": "O by 2.43 Å", "move_over_0.5_Å": "3 O", "bonds_broken": "2 In–O, 1 Ga–O and 1 Zn–O", "bonds_made": "2 In–O, 1 Ga–O and 1 Zn–O"}, "saddle": {"its_unstable_mode_moves_most": "O", "bonds": ["O–O at 1.929 Å", "O–O at 1.887 Å"], "its_anions": [{"atom": "O", "its_metals_(and_how_many_O_each_has)": "Ga at 2.04 Å (5 O), In at 2.23 Å (6 O), Zn at 2.30 Å (5 O)", "Bader_charge_e": -0.76}, {"atom": "O", "its_metals_(and_how_many_O_each_has)": "Ga at 1.87 Å (4 O), Zn at 2.19 Å (5 O), In at 2.21 Å (6 O)", "Bader_charge_e": -1.0}, {"atom": "O", "its_metals_(and_how_many_O_each_has)": "Ga at 1.93 Å (5 O), In at 2.17 Å (5 O), In at 2.34 Å (6 O)", "Bader_charge_e": -1.02}], "moving_O's_metals": "Ga at 2.04 Å (5 O), In at 2.23 Å (6 O), Zn at 2.30 Å (5 O)", "atoms_within_3.5_Å_of_the_moving_O_xyz": "O 0.00 0.00 0.00; O 0.59 -1.73 -0.48; O -0.64 1.71 0.62; Ga -0.38 -1.61 1.19; In 0.77 1.79 -1.07; Zn 1.01 0.95 1.83; Ga -2.21 0.70 0.42; O -2.18 -1.09 1.08; O 0.03 -0.57 2.72; O -0.49 0.53 -2.74; In 0.85 -1.02 -2.51; O 2.28 0.42 -1.72; O 2.64 0.06 1.28; In 2.86 -1.18 -0.30; O -2.84 0.99 -1.32", "imaginary_wavenumber_cm⁻¹": 207}, "end": {"it_is": "a peroxide ion", "bonds": ["O–O at 1.501 Å"], "its_anions": [{"atom": "O", "its_metals_(and_how_many_O_each_has)": "Ga at 1.84 Å (4 O)", "Bader_charge_e": -0.64}, {"atom": "O", "its_metals_(and_how_many_O_each_has)": "Zn at 2.01 Å (4 O), In at 2.08 Å (5 O)", "Bader_charge_e": -0.75}]}, "end_over_the_start_eV": {"r²SCAN": 0.35, "HSE06": 0.36, "DD-PBE0": 0.37, "HISS": 0.38, "HSE06, relaxed": 0.36}, "barrier_eV": {"r²SCAN": 1.0, "HSE06": 1.48, "DD-PBE0": 1.69, "HISS": 1.91, "HSE06, relaxed": 1.48}, "barrier's_range_across_methods": {"eV": 0.91, "percent_of_their_mean": 60}, "zero-point_change_eV": -0.05, "rates": {"100 °C": {"prefactor_THz": 10.0, "log10_of_the_rate_per_second": {"r²SCAN": -0.5, "HSE06": -6.9, "DD-PBE0": -9.8, "HISS": -12.8, "HSE06, relaxed": -7.0}, "range_in_decades": 12.3}, "250 °C": {"prefactor_THz": 7.9, "log10_of_the_rate_per_second": {"r²SCAN": 3.3, "HSE06": -1.3, "DD-PBE0": -3.4, "HISS": -5.5, "HSE06, relaxed": -1.4}, "range_in_decades": 8.8}, "400 °C": {"prefactor_THz": 7.1, "log10_of_the_rate_per_second": {"r²SCAN": 5.4, "HSE06": 1.8, "DD-PBE0": 0.2, "HISS": -1.5, "HSE06, relaxed": 1.8}, "range_in_decades": 6.8}}}], "barriers_of_the_other_hops_that_were_found,_in_r²SCAN_at_the_lower_cutoff_eV": [1.18, 1.2, 1.28, 1.63, 1.65, 1.81, 1.91, 1.94], "notes": ["In r²SCAN, HSE06, DD-PBE0, HISS and relaxed HSE06, another charge's lowest form lies under the top of every hop that was found, so it may sooner change its charge in a film that has free electrons. Doing so in place may take more."]}], "note_on_the_runs": "A run of rough relaxations has up to four, with the time of all and the steps of the longest.", "run_times": ["rough r²SCAN relaxations of a search, in our DFT code, 15 runs (169 atoms): 517 to 4,294 s each on 4 vCPUs (AMD EPYC, Intel Xeon).", "rough r²SCAN bands, with their saddles and descents, in our DFT code, 27 runs (169 atoms): 333 to 7,189 s each on 4 vCPUs (AMD EPYC, AMD EPYC 9755, Intel Xeon).", "r²SCAN saddle search and single point, in our DFT code, 3 runs (169 atoms): 355 to 589 s each on 8 vCPUs (AMD EPYC 9755).", "single points in HSE06, DD-PBE0, HISS, with the search for lower states, in our DFT code, 6 runs (169 atoms): 43 to 66 s each on one H100.", "HSE06 saddle search and single point, in our DFT code, 3 runs (169 atoms): 34 to 57 s each on one H100.", "r²SCAN relaxation and single point, in our DFT code, 3 runs (169 atoms): 311 to 379 s each on 8 vCPUs (AMD EPYC 9755).", "HSE06 relaxation and single point, in our DFT code, 3 runs (169 atoms): 24 to 32 s each on one H100.", "the whole cell's rough r²SCAN force constants, by finite differences, in our DFT code, 5 runs (169 atoms): 206 to 260 s each on one H100."]}